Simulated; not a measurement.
{"material": "amorphous Si₅₀Mg₄₀Ti₁₀ oxynitride with 22% N", "family": "silicate, aluminate and oxynitride glasses", "design": {"Al": 0, "Mg": 40, "Sr": 0, "La": 0, "Y": 0, "Sc": 0, "Ta": 0, "Ti": 10, "nitrogen": 22}, "nominal_atomic_percent": {"Si": 20.48, "Mg": 16.38, "Ti": 4.1, "O": 46.05, "N": 12.99}, "method": "One small cell of this glass, which a learned potential quenched from the melt. r²SCAN in the DFT code relaxed the atoms without spin, in a cell whose volume the potential had set, and HSE06 was run on the result. A gap lies between a cell's highest filled and lowest empty levels at Γ, so tail and defect states count. The formation energy is from the elements' crystals and O₂ and N₂ molecules, with no correction. The quench is many orders of magnitude faster than any real melt's, and the glass has no hydrogen or pores, so a deposited film may be denser or lighter. This composition may crystallise, unmix or lose nitrogen when it is really melted.", "check_against_measurements": "None of these values has been checked against measurements.", "atoms_in_the_cell": {"Mg": 13, "N": 10, "O": 36, "Si": 16, "Ti": 3}, "shows_crystalline_order": false, "formation_energy_ev_per_atom": -2.525, "r2scan_gap_ev": 3.039, "hse06_gap_ev": 4.235, "relaxation": {"converged": true, "steps": 8, "energy_change_ev": -0.167, "largest_force_left_ev_per_angstrom": 0.043}, "structure_from_the_learned_potential": {"cubic_cell_side_angstrom": 9.876, "positions_angstrom": {"Mg": [[2.493, 6.418, 9.193], [7.795, 9.073, 8.395], [0.047, 3.775, 4.194], [0.516, 8.875, 4.278], [2.531, 3.298, 0.683], [1.837, 5.839, 2.583], [8.448, 6.937, 0.311], [5.648, 5.914, 7.848], [9.737, 6.796, 6.726], [7.601, 4.65, 5.45], [7.094, 3.487, 0.247], [2.714, 1.16, 6.081], [5.31, 0.057, 7.149]], "N": [[1.515, 5.64, 6.948], [5.814, 7.874, 4.29], [8.709, 7.676, 5.041], [5.241, 8.115, 1.412], [2.248, 4.695, 4.38], [0.241, 3.696, 8.725], [1.278, 1.601, 0.39], [7.89, 7.557, 2.389], [8.699, 2.327, 3.363], [6.299, 2.861, 2.039]], "O": [[3.594, 3.659, 2.351], [3.323, 6.996, 5.299], [5.773, 4.018, 8.647], [5.811, 9.524, 8.965], [3.15, 4.529, 9.221], [9.76, 9.735, 2.579], [4.999, 2.013, 6.734], [2.769, 6.947, 1.302], [3.067, 9.521, 0.756], [0.577, 7.115, 3.241], [6.832, 7.159, 9.12], [9.658, 8.445, 7.691], [7.219, 0.298, 2.29], [8.587, 5.222, 3.824], [6.28, 1.384, 4.4], [1.028, 0.079, 5.826], [4.015, 9.503, 5.741], [3.361, 8.655, 3.297], [6.895, 8.963, 6.597], [2.088, 0.041, 8.156], [8.628, 8.954, 0.301], [3.667, 1.905, 9.242], [5.869, 5.791, 2.502], [4.322, 7.237, 8.738], [2.026, 2.884, 6.875], [8.342, 4.967, 0.508], [6.907, 6.262, 6.337], [9.528, 1.094, 8.001], [0.438, 6.331, 9.532], [4.095, 4.864, 6.644], [5.859, 3.844, 4.769], [3.739, 2.257, 4.557], [0.975, 4.385, 1.43], [1.479, 2.328, 3.304], [8.675, 2.135, 0.496], [9.423, 3.991, 6.116]], "Si": [[9.859, 2.099, 9.263], [8.913, 6.781, 3.606], [4.156, 8.273, 4.709], [5.277, 2.357, 5.181], [2.8, 5.524, 5.82], [5.498, 8.043, 9.558], [0.037, 4.827, 0.141], [0.868, 4.03, 7.137], [2.741, 3.257, 3.706], [7.072, 7.739, 5.568], [3.554, 8.29, 1.695], [6.17, 7.384, 2.654], [8.372, 9.154, 1.858], [7.149, 1.756, 3.019], [2.575, 0.746, 9.582], [0.616, 9.768, 7.385]], "Ti": [[4.126, 3.5, 8.097], [0.042, 1.715, 2.164], [5.402, 4.114, 2.876]]}}, "structure_relaxed_by_dft": {"cubic_cell_side_angstrom": 9.876, "positions_angstrom": {"Mg": [[2.511, 6.403, 9.153], [7.788, 9.056, 8.382], [0.039, 3.784, 4.226], [0.416, 8.915, 4.277], [2.524, 3.292, 0.665], [1.833, 5.858, 2.569], [8.474, 6.944, 0.304], [5.664, 5.933, 7.87], [9.772, 6.798, 6.671], [7.589, 4.67, 5.445], [7.143, 3.512, 0.285], [2.68, 1.16, 6.056], [5.292, 0.052, 7.15]], "N": [[1.534, 5.625, 6.976], [5.816, 7.852, 4.274], [8.692, 7.681, 5.029], [5.257, 8.093, 1.391], [2.268, 4.733, 4.392], [0.24, 3.698, 8.741], [1.297, 1.582, 0.393], [7.908, 7.557, 2.368], [8.662, 2.334, 3.347], [6.293, 2.899, 2.048]], "O": [[3.567, 3.629, 2.343], [3.384, 6.988, 5.374], [5.84, 4.024, 8.666], [5.823, 9.536, 8.962], [3.19, 4.516, 9.22], [9.719, 9.774, 2.566], [5.023, 2.005, 6.731], [2.793, 6.922, 1.287], [3.094, 9.491, 0.726], [0.579, 7.133, 3.261], [6.851, 7.173, 9.1], [9.648, 8.43, 7.668], [7.174, 0.307, 2.256], [8.593, 5.221, 3.82], [6.248, 1.361, 4.391], [1.002, 0.08, 5.828], [4.007, 9.507, 5.716], [3.36, 8.598, 3.288], [6.863, 8.941, 6.601], [2.092, 0.042, 8.131], [8.607, 8.97, 0.285], [3.681, 1.888, 9.203], [5.896, 5.774, 2.453], [4.337, 7.257, 8.726], [1.966, 2.851, 6.833], [8.357, 4.987, 0.532], [6.882, 6.264, 6.33], [9.516, 1.07, 8.039], [0.475, 6.324, 9.593], [4.103, 4.813, 6.683], [5.849, 3.832, 4.746], [3.718, 2.274, 4.572], [0.96, 4.352, 1.456], [1.434, 2.373, 3.383], [8.706, 2.157, 0.541], [9.402, 4.025, 6.131]], "Si": [[0.005, 2.091, 9.282], [8.915, 6.781, 3.6], [4.163, 8.257, 4.7], [5.259, 2.353, 5.184], [2.825, 5.514, 5.858], [5.52, 8.053, 9.538], [0.044, 4.829, 0.161], [0.856, 4.017, 7.147], [2.731, 3.286, 3.717], [7.06, 7.735, 5.559], [3.575, 8.267, 1.682], [6.188, 7.379, 2.633], [8.357, 9.172, 1.834], [7.106, 1.745, 3.012], [2.579, 0.737, 9.569], [0.601, 9.761, 7.391]], "Ti": [[4.184, 3.498, 8.137], [0.042, 1.78, 2.188], [5.372, 4.137, 2.88]]}}, "run_times": ["a learned potential's quench at 7 K/ps in LAMMPS, 4 melts to a run, 4 runs (400 to 401 atoms): 3,763 to 5,014 s each on 4 vCPUs (AMD EPYC).", "a learned potential's quench of 6 small cells in LAMMPS (78 atoms): 270 s on 4 vCPUs (AMD EPYC).", "r²SCAN relaxation, 6 runs (76 to 78 atoms): 24 to 84 s each on 16 vCPUs (AMD EPYC, Intel Xeon).", "r²SCAN single point, 6 runs (76 to 78 atoms): 5 to 20 s each on 16 vCPUs (AMD EPYC, Intel Xeon).", "HSE06 single point, 6 runs (76 to 78 atoms): 23 to 41 s each on 16 vCPUs (AMD EPYC, Intel Xeon)."]}